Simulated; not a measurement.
{"material": "Fm-3m LaH₂(110) on P-4m2 AlInAs₂(112) [zincblende (110)]", "family": "metals on semiconductors and insulators", "design": {"substrate": "AlInAs2", "film": "LaH2", "fit": 1}, "method": "One abrupt interface between two stoichiometric slabs in vacuum, at 0 K, with the film strained to the substrate. Indices are on the axes of each space group's standard setting. Each crystal was relaxed beforehand in r²SCAN+rVV10 in VASP. The learned potential PET-MAD ranked its faces and endings, and with D3 chose the arrangement, and but for magnetic metals and some other magnets set the film's thinning and inner displacements and each slab's far face, which DFT holds as they are. r²SCAN+rVV10 in our DFT code (PAW, 480 eV, dipole correction) relaxed up to 6 Å on each side of the interface, and the same atoms of each slab alone, for up to three pairs of endings. The values are those of the pair with the highest work of separation less the cost of its two cuts, which is the potential's less what the bare slabs gain in DFT. Band edges are those of the unstrained bulk crystals in HSE06, plus any spin–orbit shift from r²SCAN in VASP, lined up by the atoms' potentials in each slab's middle, and followed to the interface along any field there.", "check_against_measurements": {"summary": "The barriers were compared with published measurements on 249 pairs, whatever face was measured and with a pair's two barriers related by its measured gap, and were 0.45 eV off for electrons and 0.53 for holes (root mean square), with the largest misses on wide gaps. Their differences between two substrates under one metal beat predicting none, though for electrons only narrowly without the gaps of over 5 eV, but those between two metals on one substrate didn't: they were 0.44 eV off against 0.38, though 70% of those measured at 0.2 eV or more had the right sign. The works were compared with those of 62 pairs, mostly from liquid drops on ceramics or glass and then raised by 28% (the median by which the solid metals' calculated surface energies exceed their liquids' measured surface tensions), and were 0.76 J/m² too high on average, most of all on nitrides, SiC and diamond, and their differences were worse than predicting none (1.04 against 0.54 J/m²). The dipole is unchecked. Where two metals' barriers were calculated to differ by 0.65 eV or more, the measured difference was typically a third of that, so a ranking of metals is the calculation's, and may not hold in real contacts. The 25 electron barriers that were calculated at 0.6 eV or less, with 1.5 eV or more for holes, were 0.5 eV too low on average. About a fifth of the library was added after this comparison: most of its magnets, ordered alloys and semimetals, every crystal of over 24 atoms, and those with Pr, Nd or a noble gas. Eleven electron barriers with those metals, seven of them Cr's, were then 0.77 eV off, or 0.43 without Cr on BN, which was 2.2 eV too low. Three more were stopped unfinished.", "properties": {"electron barrier": {"bar": "missed, with an error in a change of substrate of 0.63 eV, against a bar of 0.40 and 1.31 for predicting no change", "least_change_taken_as_resolved": "0.65 eV"}, "hole barrier": {"bar": "missed, with an error in a change of substrate of 0.80 eV, against a bar of 0.40 and 1.71 for predicting no change", "least_change_taken_as_resolved": "0.8 eV"}}, "failed": {"a barrier's change between two metals on one substrate": "an error of 0.44 eV, against a bar of 0.40 and 0.38 for predicting no change", "work of separation": "an error in a change of 1.04 J/m², against a bar of 0.45 and 0.54 for predicting no change"}}, "known_limit": "Against measurements of liquid metals on crystals with a gap, this method's works of separation did worse than predicting no change. They are those of ideal, clean faces, and can be many times the measured ones, above all on diamond, SiC and nitrides.", "warnings": ["AlInAs₂ is a small ordered cell, which stands for a crystal whose mixed atoms are usually disordered. Its gap and band edges may differ from a random one's by a few tenths of an eV.", "Nothing tests how far the two crystals would react in time, or whether this interface could be grown. Other faces, endings or oxygen contents can give very different values."], "caution": "Some of these results are doubtful; see the notes after them.", "substrate": {"formula": "AlInAs2", "space_group": "P-4m2", "lattice_lengths_A": [4.14, 4.14, 5.898], "face": "(112)", "cells_in_the_ending": 1, "outer_planes_before_relaxing": "AlInAs₂, AlInAs₂ at 2.2 Å", "on_the_relaxed_bare_face": "each element's outermost atom lies at a depth of 0.0 Å for As, 0.7 Å for In and 0.8 Å for Al", "hse06_gap_eV": 1.4, "r2scan_rvv10_gap_without_spin_orbit_coupling_eV": 1.22, "spin_orbit_coupling_included": true, "bare_ionisation_energy_eV": 5.35, "bare_electron_affinity_eV": 3.95}, "film": {"formula": "LaH2", "space_group": "Fm-3m", "lattice_lengths_A": [5.651, 5.651, 5.651], "face": "(110)", "cells_in_the_ending": 1, "outer_planes_before_relaxing": "LaH₂, LaH₂ at 2.0 Å", "on_the_relaxed_bare_face": "each element's outermost atom lies at a depth of 0.0 Å for H and 0.2 Å for La", "note": "The lattice lengths are the unstrained crystal's, and the bare levels the strained film's.", "bare_work_function_eV": 1.85}, "fit": "2 cells of LaH₂(110) on 1 of AlInAs₂(112), with [001] along [1-10], in 48.7 Å² and 80 atoms; the film is strained by +4.0% and +3.6% in the plane and −1.4% along its normal", "values": {"electron_barrier_eV": 0.11, "hole_barrier_eV": 1.29, "work_of_separation_J_per_m2": 1.83, "shortest_distance_across_A": 2.78, "interface_dipole_eV": -2.21}, "standard_errors": {"electron_barrier_eV": 0.2, "hole_barrier_eV": 0.2, "interface_dipole_eV": 0.2}, "definitions": {"electron_barrier_eV": "The substrate's conduction edge less the Fermi level.", "hole_barrier_eV": "The Fermi level less the substrate's valence edge.", "work_of_separation_J_per_m2": "The energy to part the interface into two relaxed slabs, with the film still strained.", "shortest_distance_across_A": "The shortest distance between an atom of the substrate and one of the film.", "interface_dipole_eV": "How far joining raises the film's levels against the substrate's, from where a common vacuum level puts them.", "standard_errors": "Rough allowances for tied endings, a field in a slab, charge in r²SCAN's bands or a semimetal's gap on the k-mesh. They aren't statistical, and leave out the method's own error."}, "search": ["the learned potential PET-MAD, with D3's dispersion, relaxed 32 placings, and has a work of separation of 1.90 J/m² for this one", "AlInAs₂ ends, before relaxing and in one cell of its face, in AlInAs₂, AlInAs₂ at 2.2 Å", "LaH₂ ends, before relaxing and in one cell of its face, in LaH₂, LaH₂ at 2.0 Å", "AlInAs₂'s indices are on its ordered cell's axes, and its (112) is the (110) face of its parent zincblende"], "other_endings": [], "bonding": "shortest distance across 2.78 Å (H–In, the film's atom first); contacts within 1.17 times their covalent radii and 0.7 Å of both atoms' shortest: La–As 14.4 per nm² at 3.02–3.62 Å, La–In 4.1 per nm² at 3.10–3.34 Å, La–Al 6.2 per nm² at 3.11–3.59 Å", "structure": {"cell_A": [[5.855, 0.0, 0.0], [0.0, 8.311, 0.0], [0.0, 0.0, 46.08]], "symbols": "As In Al As As In Al As As In Al As As In Al As As In Al As As In Al As As In Al As As In Al As As In Al As As In Al As As In Al As La H H La H H La H H La H H La H H La H H La H H La H H La H H La H H La H H La H H", "substrate_atoms": 44, "positions_from_the_learned_potential_A": [[4.31, 1.82, 7.03], [5.43, 4.05, 7.79], [5.42, 8.14, 7.83], [4.11, 6.2, 7.2], [1.46, 8.08, 9.35], [2.95, 1.93, 9.3], [2.93, 6.1, 9.36], [1.48, 4.1, 9.54], [4.37, 6.02, 11.39], [5.83, 8.2, 11.53], [5.84, 4.03, 11.52], [4.35, 2.05, 11.56], [1.46, 3.96, 13.49], [2.93, 6.12, 13.58], [2.93, 1.97, 13.58], [1.46, 8.29, 13.66], [4.39, 1.9, 15.56], [5.85, 4.06, 15.65], [0.0, 8.22, 15.65], [4.39, 6.23, 15.74], [1.46, 8.14, 17.64], [2.93, 2.0, 17.73], [2.93, 6.16, 17.73], [1.46, 4.17, 17.82], [4.39, 6.08, 19.72], [0.0, 8.25, 19.81], [5.85, 4.09, 19.81], [4.39, 2.11, 19.9], [1.46, 4.02, 21.8], [2.93, 6.19, 21.89], [2.93, 2.03, 21.89], [1.46, 0.04, 21.98], [4.41, 1.95, 23.85], [0.02, 4.11, 23.98], [5.85, 8.27, 23.95], [4.41, 6.27, 24.04], [1.43, 8.16, 25.98], [2.87, 2.02, 25.93], [2.92, 6.2, 25.97], [1.48, 4.22, 26.22], [4.32, 6.14, 27.96], [0.07, 8.23, 28.22], [5.8, 4.17, 28.21], [4.45, 2.12, 28.03], [0.05, 6.05, 38.83], [1.36, 3.97, 39.04], [4.6, 3.97, 39.05], [2.98, 3.98, 37.17], [4.36, 6.06, 37.11], [1.59, 6.06, 37.11], [0.05, 6.06, 35.14], [1.5, 3.98, 35.14], [4.45, 3.98, 35.14], [2.98, 3.95, 33.18], [4.41, 6.06, 33.25], [1.49, 6.1, 33.18], [5.77, 6.18, 31.08], [1.32, 4.11, 31.41], [4.49, 4.15, 31.31], [2.76, 4.11, 29.51], [3.29, 6.42, 31.19], [1.58, 6.22, 29.43], [0.05, 1.9, 38.83], [1.36, 8.13, 39.04], [4.6, 8.13, 39.05], [2.98, 8.13, 37.17], [4.36, 1.9, 37.11], [1.59, 1.9, 37.11], [0.05, 1.9, 35.14], [1.5, 8.14, 35.14], [4.45, 8.14, 35.14], [2.98, 8.1, 33.17], [4.43, 1.92, 33.24], [1.49, 1.94, 33.19], [5.77, 2.07, 31.07], [1.34, 8.26, 31.38], [4.55, 0.0, 31.33], [2.88, 8.29, 29.55], [3.26, 2.19, 31.17], [1.57, 2.02, 29.4]], "relaxed_positions_A": [[4.31, 1.82, 7.03], [5.43, 4.05, 7.79], [5.42, 8.14, 7.83], [4.11, 6.2, 7.2], [1.46, 8.08, 9.35], [2.95, 1.93, 9.3], [2.93, 6.1, 9.36], [1.48, 4.1, 9.54], [4.37, 6.02, 11.39], [5.83, 8.2, 11.53], [5.84, 4.03, 11.52], [4.35, 2.05, 11.56], [1.46, 3.96, 13.49], [2.93, 6.12, 13.58], [2.93, 1.97, 13.58], [1.46, 8.29, 13.66], [4.39, 1.9, 15.56], [5.85, 4.06, 15.65], [0.0, 8.22, 15.65], [4.39, 6.23, 15.74], [1.46, 8.14, 17.64], [2.93, 2.0, 17.73], [2.93, 6.16, 17.73], [1.46, 4.17, 17.82], [4.39, 6.08, 19.72], [0.0, 8.25, 19.81], [5.85, 4.09, 19.81], [4.39, 2.11, 19.9], [1.46, 4.02, 21.8], [2.93, 6.19, 21.89], [2.93, 2.03, 21.89], [1.46, 0.04, 21.98], [4.39, 1.94, 23.86], [0.01, 4.1, 23.99], [5.85, 8.27, 23.96], [4.41, 6.27, 24.02], [1.44, 8.16, 25.97], [2.88, 2.02, 25.98], [2.92, 6.2, 25.96], [1.47, 4.22, 26.18], [4.31, 6.13, 27.94], [0.08, 8.21, 28.25], [5.82, 4.18, 28.19], [4.45, 2.12, 28.06], [0.05, 6.14, 38.87], [1.35, 4.06, 39.08], [4.59, 4.06, 39.09], [2.98, 4.06, 37.21], [4.36, 6.14, 37.15], [1.59, 6.14, 37.15], [0.05, 6.14, 35.18], [1.49, 4.06, 35.18], [4.45, 4.06, 35.18], [2.96, 4.04, 33.28], [4.42, 6.14, 33.28], [1.48, 6.15, 33.2], [5.8, 6.17, 31.18], [1.32, 4.11, 31.45], [4.52, 4.12, 31.35], [2.75, 4.12, 29.56], [3.29, 6.25, 31.12], [1.59, 6.22, 29.48], [0.05, 1.98, 38.87], [1.35, 8.21, 39.08], [4.59, 8.21, 39.09], [2.98, 8.21, 37.21], [4.36, 1.98, 37.15], [1.59, 1.98, 37.15], [0.05, 1.98, 35.18], [1.49, 8.22, 35.18], [4.45, 8.22, 35.18], [2.97, 8.21, 33.27], [4.43, 1.99, 33.28], [1.48, 1.99, 33.21], [5.79, 2.04, 31.17], [1.36, 8.26, 31.42], [4.56, -0.03, 31.38], [2.88, 8.27, 29.59], [3.24, 2.06, 31.19], [1.6, 2.02, 29.48]], "largest_force_eV_per_A": 0.055}, "notes_on_the_results": {"warnings": ["The Fermi level has reached r²SCAN's own conduction band, whose carriers hold it back, so the barriers are less sure. The edges are read just behind the relaxed atoms.", "The joined cell has rearranged, moving an atom of H in LaH₂ by 2.2 Å, and another search could end elsewhere."]}, "run_times": ["structure search with the learned potential PET-MAD and D3 (80 atoms): 162 s on 16 vCPUs (AMD EPYC).", "r²SCAN+rVV10 potentials and edges of a bulk crystal in our DFT code (4 atoms): 4 s on 16 vCPUs (AMD EPYC).", "HSE06 band edges of a bulk crystal in our DFT code (4 atoms): 7 s on 16 vCPUs (AMD EPYC).", "r²SCAN+rVV10 relaxation of a slab in our DFT code, 3 runs (36 to 80 atoms): 29 to 148 s each on 16 vCPUs (AMD EPYC).", "r²SCAN+rVV10 single point of a slab in our DFT code, 3 runs (36 to 80 atoms): 22 to 138 s each on 16 vCPUs (AMD EPYC)."]}